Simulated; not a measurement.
{"material": "C2/c Ta₂O₅(110) on F-43m GaN(110)", "family": "junctions of semiconductors and insulators", "design": {"substrate": "GaN F-43m", "film": "Ta2O5", "fit": 1}, "method": "One abrupt interface between two stoichiometric slabs in vacuum, at 0 K, with the film strained to the substrate. Indices are on the axes of each space group's standard setting. Each crystal was relaxed beforehand in r²SCAN+rVV10 in VASP. The learned potential PET-MAD ranked its faces and endings, and with D3 chose the arrangement, and but for magnetic metals and some other magnets set the film's thinning and inner displacements and each slab's far face, which DFT holds as they are. r²SCAN+rVV10 in our DFT code (PAW, 480 eV, dipole correction) relaxed up to 6 Å on each side of the interface, and the same atoms of each slab alone, for up to three pairs of endings. The values are those of the pair with the highest work of separation less the cost of its two cuts, which is the potential's less what the bare slabs gain in DFT. Band edges are those of the unstrained bulk crystals in HSE06, plus any spin–orbit shift from r²SCAN in VASP, lined up by the atoms' potentials in each slab's middle, and followed to the interface along any field there.", "check_against_measurements": {"summary": "The valence offsets were compared with published measurements on 103 pairs, whatever face was measured, and the conduction offsets on 40, many of them derived from measured gaps. They were 0.91 and 0.93 eV off (root mean square). Half of the valence offsets were within 0.38 eV, but 19 missed by over 1 eV, and the worst by 3.9 eV. Sorted afterwards, those with a face that is said to be made neutral by a partly filled plane, or with a warning of a field, did no better than predicting no change, and those with a gap of over 6 eV were about 1.2 eV off. The work and the dipole are unchecked. About a fifth of the library was added after this comparison: most of its magnets, ordered alloys and semimetals, every crystal of over 24 atoms, and those with Pr, Nd or a noble gas.", "properties": {"valence offset": {"bar": "missed, with a mean error in a change of 0.92 eV, against a bar of 0.35 and 1.76 for predicting no change", "least_change_taken_as_resolved": "0.95 eV"}, "conduction offset": {"bar": "missed, with a mean error in a change of 0.70 eV, against a bar of 0.35 and 1.42 for predicting no change", "least_change_taken_as_resolved": "0.95 eV"}}}, "known_limit": "Our DFT code often warns that a k-mesh, which is shifted off Γ, lacks the crystal's symmetry. For 107 bulk crystals with that warning, the HSE06 gaps were within 0.1 eV of VASP's. Its effect on the slabs is untested.", "warnings": ["This is the B form of Ta₂O₅, which is made under pressure, and not the form of usual films.", "Nothing tests how far the two crystals would react in time, or whether this interface could be grown. Other faces, endings or oxygen contents can give very different values."], "caution": "Some of these results are doubtful; see the notes after them.", "substrate": {"formula": "GaN", "space_group": "F-43m", "lattice_lengths_A": [4.497, 4.497, 4.497], "face": "(110)", "cells_in_the_ending": 1, "outer_planes_before_relaxing": "GaN, GaN at 1.6 Å", "on_the_relaxed_bare_face": "each element's outermost atom lies at a depth of 0.0 Å for N and 0.2 Å for Ga", "hse06_gap_eV": 3.0, "r2scan_rvv10_gap_without_spin_orbit_coupling_eV": 2.14, "spin_orbit_coupling_included": true, "bare_ionisation_energy_eV": 6.66, "bare_electron_affinity_eV": 3.66}, "film": {"formula": "Ta2O5", "space_group": "C2/c", "lattice_lengths_A": [12.798, 4.838, 5.511], "face": "(110)", "cells_in_the_ending": 1, "outer_planes_before_relaxing": "TaO₂, O₂ at 1.0 Å, TaO at 1.4 Å, TaO at 2.2 Å", "on_the_relaxed_bare_face": "each element's outermost atom lies at a depth of 0.0 Å for O and 0.7 Å for Ta", "note": "The lattice lengths are the unstrained crystal's, and the bare levels the strained film's.", "hse06_gap_eV": 4.69, "r2scan_rvv10_gap_without_spin_orbit_coupling_eV": 3.68, "spin_orbit_coupling_included": true, "bare_ionisation_energy_eV": 7.65, "bare_electron_affinity_eV": 2.97}, "fit": "2 cells of Ta₂O₅(110) on 5 of GaN(110), with [001] along [1-1-2], in 71.5 Å² and 232 atoms; the film is strained by +1.0% and −3.5% in the plane and +0.9% along its normal", "values": {"valence_offset_eV": -1.37, "conduction_offset_eV": 0.31, "work_of_separation_J_per_m2": 1.4, "shortest_distance_across_A": 1.94, "interface_dipole_eV": -0.38, "alignment": "straddling (type I), with the lower conduction edge in GaN and the higher valence edge in GaN"}, "standard_errors": {}, "definitions": {"valence_offset_eV": "The film's valence edge less the substrate's.", "conduction_offset_eV": "The film's conduction edge less the substrate's.", "work_of_separation_J_per_m2": "The energy to part the interface into two relaxed slabs, with the film still strained.", "shortest_distance_across_A": "The shortest distance between an atom of the substrate and one of the film.", "interface_dipole_eV": "How far joining raises the film's levels against the substrate's, from where a common vacuum level puts them."}, "search": ["the learned potential PET-MAD, with D3's dispersion, relaxed 32 placings, and has a work of separation of 1.30 J/m² for this one", "GaN ends, before relaxing and in one cell of its face, in GaN, GaN at 1.6 Å", "Ta₂O₅ ends, before relaxing and in one cell of its face, in TaO₂, O₂ at 1.0 Å, TaO at 1.4 Å, TaO at 2.2 Å"], "other_endings": [], "bonding": "shortest distance across 1.94 Å (O–Ga, the film's atom first); contacts within 1.17 times their covalent radii and 0.7 Å of both atoms' shortest: O–Ga 5.6 per nm² at 1.94–2.12 Å, Ta–N 2.8 per nm² at 1.98–2.10 Å", "structure": {"cell_A": [[3.18, 4.497, 0.0], [-9.539, 8.993, 0.0], [0.0, 0.0, 50.4]], "symbols": "Ga N Ga N Ga N Ga N Ga N Ga N Ga N Ga N Ga N Ga N Ga N Ga N Ga N Ga N Ga N Ga N Ga N Ga N Ga N Ga N Ga N Ga N Ga N Ga N Ga N Ga N Ga N Ga N Ga N Ga N Ga N Ga N Ga N Ga N Ga N Ga N Ga N Ga N Ga N Ga N Ga N Ga N Ga N Ga N Ga N Ga N Ga N Ga N Ga N Ga N Ga N Ga N Ga N Ga N Ga N Ga N Ga N Ga N Ga N Ga N O Ta O O O Ta O O Ta O O O Ta O O Ta O O O Ta O O Ta O O O Ta O O Ta O O O Ta O O Ta O O O Ta O O Ta O O O Ta O O Ta O O O Ta O O Ta O O O Ta O O Ta O O O Ta O O Ta O O O Ta O O Ta O O O Ta O O Ta O O O Ta O O Ta O O O Ta O O Ta O O O Ta O O Ta O O O Ta O", "substrate_atoms": 120, "positions_from_the_learned_potential_A": [[-4.77, 11.46, 7.12], [-6.36, 7.86, 6.89], [-6.36, 9.01, 8.45], [-4.77, 10.11, 8.49], [-4.77, 11.25, 10.1], [-6.36, 12.38, 10.07], [-6.36, 8.99, 11.67], [-4.77, 10.12, 11.67], [-4.77, 11.24, 13.26], [-6.36, 12.37, 13.26], [-3.18, 8.99, 14.84], [-4.77, 10.12, 14.84], [-4.77, 11.24, 16.43], [-6.36, 7.87, 16.43], [-6.36, 8.99, 18.02], [-4.77, 10.12, 18.02], [-4.77, 11.23, 19.64], [-6.35, 12.37, 19.63], [-6.37, 8.98, 21.2], [-4.78, 10.11, 21.25], [-4.75, 11.2, 22.9], [-6.34, 12.38, 22.87], [-6.44, 9.14, 24.21], [-4.68, 9.91, 24.47], [-1.59, 6.96, 7.12], [-3.18, 3.36, 6.89], [-3.18, 4.51, 8.45], [-1.59, 5.61, 8.49], [-1.59, 6.75, 10.1], [-3.18, 7.88, 10.07], [-3.18, 4.5, 11.67], [-1.59, 5.62, 11.67], [-1.59, 6.74, 13.26], [-3.18, 7.87, 13.26], [-0.0, 4.5, 14.84], [-1.59, 5.62, 14.84], [-1.59, 6.74, 16.43], [-3.18, 3.37, 16.43], [-3.18, 4.5, 18.02], [-1.59, 5.62, 18.02], [-1.59, 6.75, 19.61], [-3.19, 7.87, 19.59], [-3.19, 4.5, 21.2], [-1.6, 5.61, 21.16], [-1.58, 6.7, 22.8], [-3.16, 7.82, 22.7], [-3.19, 4.62, 24.36], [-1.62, 5.61, 24.32], [-4.77, 6.96, 7.12], [-3.18, 7.86, 6.89], [-3.18, 9.01, 8.45], [-4.77, 5.61, 8.49], [-4.77, 6.75, 10.1], [-6.36, 7.88, 10.07], [-3.18, 8.99, 11.67], [-4.77, 5.62, 11.67], [-4.77, 6.74, 13.26], [-6.36, 7.87, 13.26], [-3.18, 4.5, 14.84], [-4.77, 5.62, 14.84], [-4.77, 6.74, 16.43], [-3.18, 7.87, 16.43], [-3.18, 8.99, 18.02], [-4.77, 5.62, 18.02], [-4.77, 6.75, 19.6], [-6.36, 7.87, 19.61], [-3.17, 8.99, 21.17], [-4.78, 5.63, 21.16], [-4.75, 6.73, 22.8], [-6.37, 7.83, 22.81], [-2.97, 8.97, 24.18], [-4.74, 5.62, 24.29], [1.59, 2.47, 7.12], [-6.36, 12.35, 6.89], [0.0, 0.02, 8.45], [-7.95, 10.11, 8.49], [1.59, 2.26, 10.1], [0.0, 3.38, 10.07], [0.0, 0.0, 11.67], [-7.95, 10.12, 11.67], [1.59, 2.25, 13.26], [0.0, 3.37, 13.26], [-6.36, 8.99, 14.84], [-7.95, 10.12, 14.84], [1.59, 2.25, 16.43], [-6.36, 12.37, 16.43], [0.0, 0.0, 18.02], [-7.95, 10.12, 18.02], [1.59, 2.26, 19.59], [0.0, 3.37, 19.6], [-9.51, 9.0, 21.21], [-7.94, 10.13, 21.15], [1.59, 2.31, 22.73], [-0.02, 3.37, 22.77], [0.06, 0.23, 24.29], [-7.93, 10.18, 24.18], [-1.59, 2.47, 7.12], [0.0, 3.36, 6.89], [0.0, 4.51, 8.45], [1.59, 5.61, 8.49], [-1.59, 2.26, 10.1], [-3.18, 3.38, 10.07], [0.0, 4.5, 11.67], [1.59, 5.62, 11.67], [-1.59, 2.25, 13.26], [-3.18, 3.37, 13.26], [3.18, 4.5, 14.84], [1.59, 5.62, 14.84], [-1.59, 2.25, 16.43], [-0.0, 3.37, 16.43], [0.0, 4.5, 18.02], [1.59, 5.62, 18.02], [-1.59, 2.25, 19.61], [-3.18, 3.37, 19.61], [-0.02, 4.5, 21.18], [1.6, 5.6, 21.2], [-1.64, 2.29, 22.72], [-3.2, 3.36, 22.79], [-0.15, 4.52, 24.34], [1.5, 5.61, 24.36], [-5.71, 10.72, 43.51], [-4.28, 4.44, 42.83], [-2.62, 9.94, 43.36], [-4.42, 8.17, 42.43], [-1.9, 7.4, 42.34], [-4.33, 10.13, 42.24], [-3.71, 5.48, 41.46], [-7.12, 7.26, 41.38], [-3.49, 7.34, 41.0], [-5.79, 9.73, 40.91], [-3.13, 9.32, 40.59], [-5.0, 7.21, 39.83], [-6.68, 8.47, 39.85], [-2.04, 6.94, 39.73], [-3.93, 4.8, 38.85], [-5.72, 5.47, 38.79], [-4.17, 11.23, 38.73], [-5.95, 9.1, 38.04], [-3.38, 8.69, 37.79], [-2.62, 4.42, 37.55], [-5.14, 6.54, 37.27], [-2.3, 6.06, 36.8], [-4.82, 8.19, 36.52], [-4.06, 3.92, 36.27], [-4.66, 10.25, 36.03], [-6.45, 8.13, 35.36], [-1.73, 7.15, 35.24], [-3.52, 7.83, 35.17], [-5.36, 5.71, 34.35], [-3.96, 10.89, 34.28], [-2.42, 5.41, 34.16], [-1.03, 7.79, 33.49], [-4.82, 9.63, 33.25], [-4.06, 5.35, 33.01], [-6.58, 7.48, 32.72], [-3.73, 7.0, 32.25], [-6.26, 9.12, 31.97], [-2.32, 9.35, 31.73], [-2.92, 4.44, 31.49], [-1.52, 6.79, 30.78], [-3.17, 8.1, 30.71], [-4.96, 8.76, 30.64], [-6.78, 6.59, 29.83], [-2.2, 5.1, 29.69], [-3.85, 6.34, 29.7], [-2.52, 8.73, 28.94], [-3.05, 3.79, 28.65], [-5.34, 6.36, 28.47], [-1.78, 6.27, 28.11], [-4.97, 8.09, 27.9], [-1.33, 7.96, 27.42], [-3.79, 10.75, 27.21], [-4.42, 5.41, 27.15], [-3.0, 8.21, 26.05], [-4.53, 9.29, 26.47], [-6.52, 9.15, 26.2], [-2.53, 3.98, 43.51], [-7.46, 11.19, 42.83], [0.56, 3.19, 43.36], [-1.24, 1.42, 42.43], [-8.26, 9.65, 42.34], [-1.15, 3.39, 42.24], [-6.89, 12.23, 41.46], [-0.76, 5.01, 41.38], [-0.31, 0.6, 41.0], [-2.61, 2.98, 40.91], [0.05, 2.57, 40.59], [1.36, 4.96, 39.83], [-0.32, 6.23, 39.85], [-8.4, 9.19, 39.73], [-7.11, 11.54, 38.85], [0.64, 3.22, 38.79], [-0.99, 4.49, 38.73], [0.41, 6.85, 38.04], [-0.2, 1.94, 37.79], [-5.8, 11.16, 37.55], [1.22, 4.29, 37.27], [-8.66, 8.31, 36.8], [1.54, 5.94, 36.52], [-7.24, 10.66, 36.27], [-1.48, 3.51, 36.03], [-0.09, 5.88, 35.36], [-8.09, 9.4, 35.24], [-0.34, 1.08, 35.17], [1.0, 3.46, 34.35], [-0.79, 4.14, 34.28], [-5.6, 12.16, 34.16], [-7.39, 10.04, 33.49], [-1.64, 2.88, 33.25], [-7.24, 12.1, 33.01], [-0.22, 5.23, 32.72], [2.62, 4.75, 32.25], [0.1, 6.88, 31.97], [0.86, 2.61, 31.73], [-6.1, 11.19, 31.49], [-7.91, 9.05, 30.82], [0.02, 1.34, 30.74], [-1.78, 1.97, 30.64], [-0.49, 4.33, 29.56], [-5.33, 11.72, 29.73], [2.46, 4.09, 29.65], [0.54, 1.98, 28.91], [-6.27, 10.52, 28.64], [1.06, 3.94, 28.45], [-8.11, 8.45, 28.31], [0.96, 5.66, 27.63], [-7.8, 10.04, 27.38], [-0.47, 3.55, 25.98], [1.83, 2.99, 27.02], [0.08, 0.84, 26.35], [-1.54, 2.06, 26.09], [-3.21, 3.18, 25.92]], "relaxed_positions_A": [[-4.77, 11.46, 7.12], [-6.36, 7.86, 6.89], [-6.36, 9.01, 8.45], [-4.77, 10.11, 8.49], [-4.77, 11.25, 10.1], [-6.36, 12.38, 10.07], [-6.36, 8.99, 11.67], [-4.77, 10.12, 11.67], [-4.77, 11.24, 13.26], [-6.36, 12.37, 13.26], [-3.18, 8.99, 14.84], [-4.77, 10.12, 14.84], [-4.77, 11.24, 16.43], [-6.36, 7.87, 16.43], [-6.36, 8.99, 18.02], [-4.77, 10.12, 18.02], [-4.77, 11.23, 19.63], [-6.35, 12.36, 19.62], [-6.37, 8.98, 21.2], [-4.78, 10.11, 21.25], [-4.74, 11.2, 22.89], [-6.34, 12.36, 22.86], [-6.44, 9.14, 24.22], [-4.69, 9.92, 24.47], [-1.59, 6.96, 7.12], [-3.18, 3.36, 6.89], [-3.18, 4.51, 8.45], [-1.59, 5.61, 8.49], [-1.59, 6.75, 10.1], [-3.18, 7.88, 10.07], [-3.18, 4.5, 11.67], [-1.59, 5.62, 11.67], [-1.59, 6.74, 13.26], [-3.18, 7.87, 13.26], [0.0, 4.5, 14.84], [-1.59, 5.62, 14.84], [-1.59, 6.74, 16.43], [-3.18, 3.37, 16.43], [-3.18, 4.5, 18.02], [-1.59, 5.62, 18.02], [-1.59, 6.75, 19.61], [-3.19, 7.87, 19.59], [-3.19, 4.5, 21.21], [-1.59, 5.62, 21.17], [-1.58, 6.71, 22.81], [-3.16, 7.83, 22.71], [-3.18, 4.64, 24.37], [-1.62, 5.63, 24.35], [-4.77, 6.96, 7.12], [-3.18, 7.86, 6.89], [-3.18, 9.01, 8.45], [-4.77, 5.61, 8.49], [-4.77, 6.75, 10.1], [-6.36, 7.88, 10.07], [-3.18, 8.99, 11.67], [-4.77, 5.62, 11.67], [-4.77, 6.74, 13.26], [-6.36, 7.87, 13.26], [-3.18, 4.5, 14.84], [-4.77, 5.62, 14.84], [-4.77, 6.74, 16.43], [-3.18, 7.87, 16.43], [-3.18, 8.99, 18.02], [-4.77, 5.62, 18.02], [-4.77, 6.75, 19.6], [-6.36, 7.86, 19.62], [-3.17, 8.99, 21.17], [-4.78, 5.63, 21.16], [-4.74, 6.73, 22.8], [-6.37, 7.83, 22.82], [-2.97, 8.99, 24.18], [-4.74, 5.64, 24.31], [1.59, 2.47, 7.12], [-6.36, 12.35, 6.89], [0.0, 0.02, 8.45], [-7.95, 10.11, 8.49], [1.59, 2.26, 10.1], [0.0, 3.38, 10.07], [0.0, 0.0, 11.67], [-7.95, 10.12, 11.67], [1.59, 2.25, 13.26], [0.0, 3.37, 13.26], [-6.36, 8.99, 14.84], [-7.95, 10.12, 14.84], [1.59, 2.25, 16.43], [-6.36, 12.37, 16.43], [0.0, 0.0, 18.02], [-7.95, 10.12, 18.02], [1.59, 2.25, 19.59], [0.0, 3.37, 19.61], [-9.51, 9.0, 21.2], [-7.94, 10.13, 21.16], [1.58, 2.3, 22.73], [-0.02, 3.38, 22.79], [0.04, 0.2, 24.25], [-7.96, 10.18, 24.22], [-1.59, 2.47, 7.12], [0.0, 3.36, 6.89], [0.0, 4.51, 8.45], [1.59, 5.61, 8.49], [-1.59, 2.26, 10.1], [-3.18, 3.38, 10.07], [0.0, 4.5, 11.67], [1.59, 5.62, 11.67], [-1.59, 2.25, 13.26], [-3.18, 3.37, 13.26], [3.18, 4.5, 14.84], [1.59, 5.62, 14.84], [-1.59, 2.25, 16.43], [0.0, 3.37, 16.43], [0.0, 4.5, 18.02], [1.59, 5.62, 18.02], [-1.59, 2.25, 19.61], [-3.18, 3.37, 19.61], [-0.02, 4.51, 21.19], [1.6, 5.6, 21.21], [-1.63, 2.31, 22.73], [-3.2, 3.37, 22.8], [-0.15, 4.54, 24.35], [1.52, 5.62, 24.38], [-5.71, 10.76, 43.53], [-4.28, 4.48, 42.85], [-2.62, 9.98, 43.38], [-4.41, 8.2, 42.45], [-1.9, 7.44, 42.36], [-4.33, 10.17, 42.26], [-3.71, 5.52, 41.48], [-7.12, 7.3, 41.4], [-3.49, 7.38, 41.02], [-5.79, 9.77, 40.93], [-3.13, 9.35, 40.61], [-5.0, 7.25, 39.85], [-6.68, 8.51, 39.87], [-2.04, 6.98, 39.75], [-3.93, 4.84, 38.87], [-5.72, 5.51, 38.81], [-4.17, 11.27, 38.75], [-5.95, 9.14, 38.06], [-3.38, 8.73, 37.81], [-2.62, 4.46, 37.57], [-5.14, 6.58, 37.29], [-2.3, 6.1, 36.82], [-4.82, 8.23, 36.54], [-4.06, 3.96, 36.29], [-4.66, 10.29, 36.05], [-6.45, 8.17, 35.38], [-1.73, 7.19, 35.26], [-3.52, 7.87, 35.19], [-5.36, 5.75, 34.37], [-3.96, 10.92, 34.3], [-2.42, 5.45, 34.18], [-1.03, 7.83, 33.51], [-4.82, 9.66, 33.27], [-4.06, 5.39, 33.03], [-6.58, 7.52, 32.74], [-3.73, 7.04, 32.27], [-6.26, 9.16, 31.99], [-2.32, 9.39, 31.75], [-2.92, 4.48, 31.51], [-1.51, 6.83, 30.81], [-3.16, 8.14, 30.71], [-4.96, 8.79, 30.66], [-6.77, 6.6, 29.85], [-2.19, 5.14, 29.7], [-3.84, 6.38, 29.72], [-2.52, 8.76, 28.96], [-3.05, 3.83, 28.67], [-5.35, 6.38, 28.48], [-1.76, 6.31, 28.14], [-4.97, 8.11, 27.91], [-1.32, 7.98, 27.41], [-3.78, 10.77, 27.21], [-4.42, 5.44, 27.16], [-2.98, 8.23, 26.07], [-4.52, 9.32, 26.48], [-6.51, 9.2, 26.22], [-2.53, 4.01, 43.53], [-7.46, 11.22, 42.85], [0.56, 3.23, 43.38], [-1.23, 1.46, 42.45], [-8.26, 9.69, 42.36], [-1.15, 3.43, 42.26], [-6.89, 12.27, 41.48], [-0.76, 5.05, 41.4], [-0.31, 0.63, 41.02], [-2.61, 3.02, 40.93], [0.05, 2.61, 40.61], [1.36, 5.0, 39.85], [-0.32, 6.26, 39.87], [-8.4, 9.22, 39.75], [-7.11, 11.58, 38.87], [0.64, 3.26, 38.81], [-0.99, 4.53, 38.75], [0.41, 6.89, 38.06], [-0.2, 1.98, 37.81], [-5.8, 11.2, 37.57], [1.22, 4.33, 37.29], [-8.65, 8.35, 36.82], [1.54, 5.98, 36.54], [-7.24, 10.7, 36.29], [-1.48, 3.54, 36.05], [-0.09, 5.92, 35.38], [-8.09, 9.44, 35.26], [-0.34, 1.12, 35.19], [1.0, 3.5, 34.37], [-0.78, 4.18, 34.3], [-5.6, 12.19, 34.18], [-7.39, 10.07, 33.51], [-1.64, 2.92, 33.27], [-7.24, 12.14, 33.03], [-0.22, 5.27, 32.74], [2.62, 4.79, 32.27], [0.1, 6.91, 31.99], [0.86, 2.64, 31.75], [-6.1, 11.22, 31.51], [-7.91, 9.1, 30.86], [0.03, 1.38, 30.74], [-1.78, 2.01, 30.66], [-0.48, 4.36, 29.58], [-5.31, 11.77, 29.75], [2.47, 4.14, 29.66], [0.58, 2.03, 28.94], [-6.24, 10.58, 28.67], [1.07, 4.0, 28.47], [-8.06, 8.5, 28.34], [0.95, 5.71, 27.66], [-7.78, 10.08, 27.39], [-0.46, 3.58, 26.01], [1.86, 3.04, 27.04], [0.09, 0.91, 26.43], [-1.5, 2.07, 26.12], [-3.2, 3.2, 25.92]], "largest_force_eV_per_A": 0.042}, "notes_on_the_results": {"warnings": ["The joined cell has rearranged, moving an atom of O in Ta₂O₅ by 1.2 Å, and another search could end elsewhere.", "The crystals have begun to react or mix, and the values include that. These atoms have lost at least half of their shortest bonds to their own crystal, and are bonded to the other: 1 O of Ta₂O₅ (from Ta to Ga)."]}, "run_times": ["structure search with the learned potential PET-MAD and D3 (232 atoms): 400 s on 16 vCPUs (Intel Xeon).", "r²SCAN+rVV10 potentials and edges of a bulk crystal in our DFT code, 2 runs (2 to 14 atoms): 6 to 9 s each on 16 vCPUs (AMD EPYC, Intel Xeon).", "HSE06 band edges of a bulk crystal in our DFT code, 2 runs (2 to 14 atoms): 4 to 10 s each on 16 vCPUs (AMD EPYC).", "r²SCAN+rVV10 relaxation of a slab in our DFT code, 3 runs (112 to 232 atoms): 105 to 1,574 s each on 16 vCPUs (Intel Xeon).", "r²SCAN+rVV10 single point of a slab in our DFT code, 3 runs (112 to 232 atoms): 104 to 360 s each on 16 vCPUs (Intel Xeon)."]}